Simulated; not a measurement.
{"formula": "Ba3O2At2", "space_group": "C2/m", "property": "effective masses", "method": {"name": "r²SCAN+rVV10 without spin–orbit coupling or phonons, as the bare bands' conductivity masses, averaged over each edge's carriers at 300 K", "program": "The DFT code and BoltzTraP2 26.3.1"}, "notes": ["A carrier's mass is the harmonic mean over directions.", "The distance to the next band is the least at one k-point, among the states within 0.1 eV of the edge.", "Spin–orbit coupling on its heavy atoms can change the masses markedly.", "Values are capped at 50 mₑ. A heavier mass is only rough, and the interpolation's noise can make it far too light.", "Coordinates of k are in the reciprocal axes of the conventional cell.", "The remaining notes are on the crystal's structure and ground state.", "Nearly all the compounds of At from which the hull is built are copies of like elements' compounds, so a missing competing phase is likelier than usual.", "Spin–orbit coupling, left out unless a result names it, is strong in At. In our r²SCAN tests it raised four astatides' formation energies by 0.2 eV per At atom, lowered KAtF₄'s by as much, and narrowed the astatides' gaps by up to 0.9 eV.", "The gap in r²SCAN+rVV10 is typically 20 to 30% too narrow, by our tests."], "caution": "Some of these results are doubtful; see the notes after them.", "values": {"electron_mass_mₑ": 0.67, "electron_masses_by_direction_mₑ": {"along b": 0.44, "at 4° from c": 0.67, "at 4° from the normal to the bc plane": 1.4}, "electron_density_of_states_mass_mₑ": 0.75, "effective_density_of_conduction_states_at_300_K_per_cm3": 1.6e+19, "conduction_bottom_at": "Γ", "distance_to_the_next_conduction_band_eV": 0.82, "hole_mass_mₑ": 5.8, "hole_masses_by_direction_mₑ": {"along b": 2.2, "along a": 20, "normal to the ab plane": "over 50"}, "hole_density_of_states_mass_mₑ": 11, "effective_density_of_valence_states_at_300_K_per_cm3": 9.5e+20, "valence_top_at": "near k = (0, 0.55, 0)", "distance_to_the_next_valence_band_eV": 0.43}, "structure": {"cell": {"a": 14.31, "b": 4.398, "c": 9.049, "beta": 124.44}, "sites": [["Ba", "2a", 0, 0, 0], ["Ba", "4i", 0.1969, 0, 0.7916], ["O", "4i", 0.1954, 0, 0.0678], ["At", "4i", 0.4204, 0, 0.637]], "relaxed_in": "r²SCAN+rVV10", "starting_structure": "a guess, made by putting other elements into another crystal's structure, with its cell estimated from like compounds, by learned potentials and a fit to DFT's volumes"}, "ground_state": {"method": "r²SCAN+rVV10", "program": "dft", "energy_above_hull_meV_per_atom": 22, "magnetic_order": "none"}, "notes_on_the_results": {"notes": ["The valence band comes within 0.02 eV of its top at the zone-boundary point k = (0.5, 0.5, 0) too.", "Holes, whose edge lies at a point near k = (0, 0.55, 0): 2.16 mₑ along b, 19.5 along a and 330 normal to the ab plane, with a harmonic mean of 5.79. Their band comes within 0.02 eV of that edge at the zone-boundary point k = (0.5, 0.5, 0). Their density-of-states mass, with all bands and valleys, is 11.3 mₑ. At the edge's own wavevector, the next band lies 0.64 eV lower. Among the states within 0.1 eV of the edge, that vertical distance falls to about 0.43 eV.", "With spin–orbit coupling the valence top is at Γ, so the holes' masses may differ from these."], "on_the_method": {"known_error": "We have no test on bands as narrow as its holes', whose masses depend strongly on the functional, and whose real carriers often hop as small polarons."}}, "run_times": {"this_property": ["r²SCAN+rVV10 single point with band energies, 3 runs (7 atoms, 48 k-points): from 26 s (bands at 1 k-point) to 36 s (bands at 69 k-points) on 4 vCPUs (Intel Xeon), summing to 97 s.", "r²SCAN+rVV10 single point with band energies, 4 runs (7 atoms, 48 k-points): from 21 s (bands at 255 k-points) to 28 s (bands at 320 k-points) on 16 vCPUs (Intel Xeon), summing to 99 s.", "BoltzTraP2, band interpolation and Boltzmann transport (7 atoms, 2 bands, 623 irreducible k-points): 22 s on 4 vCPUs (AMD EPYC).", "Together these used 34 vCPU-minutes."]}}